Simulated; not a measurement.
{"formula": "Ca3PBr3", "space_group": "I4_132", "property": "effective masses", "method": {"name": "r²SCAN+rVV10 without spin–orbit coupling or phonons, as the bare bands' conductivity masses, averaged over each edge's carriers at 300 K", "program": "Our DFT code and BoltzTraP2 26.3.1", "known_error": "We have no test on bands as narrow as its holes', whose masses depend strongly on the functional, and whose real carriers often hop as small polarons, while in our tests the electrons' masses of 12 semiconductors were 8% off HSE06's."}, "notes": ["The distance to the next band is the least at one k-point, among the states within 0.1 eV of the edge.", "A density-of-states mass gives the effective density of states at 300 K, and can lie under the conductivity mass where a band isn't parabolic.", "Spin–orbit coupling splits a degenerate valence top, and in our tests on nine cubic crystals made the holes' density-of-states mass 1.8 times lighter.", "The remaining notes are on the crystal's structure and ground state.", "The gap in r²SCAN+rVV10 is typically 20 to 30% too narrow, by our tests."], "structure": {"cell": {"a": 11.709}, "sites": [["Ca", "24g", 0.125, 0.1159, 0.3659], ["P", "8a", 0.125, 0.125, 0.125], ["Br", "24h", 0.125, 0.3772, 0.8728]], "relaxed_in": "r²SCAN+rVV10", "starting_structure": "a guess, made by putting other elements into another crystal's structure, and relaxing or resizing it with learned potentials"}, "values": {"electron_mass_mₑ": 0.66, "electron_density_of_states_mass_mₑ": 1.1, "effective_density_of_conduction_states_at_300_K_per_cm3": 2.8e+19, "conduction_bottom_at": "Γ", "distance_to_the_next_conduction_band_eV": 0.0, "hole_mass_mₑ": 11, "hole_density_of_states_mass_mₑ": 9.0, "effective_density_of_valence_states_at_300_K_per_cm3": 6.8e+20, "valence_top_at": "H", "distance_to_the_next_valence_band_eV": 0.0}, "ground_state": {"method": "r²SCAN+rVV10", "program": "our DFT code", "energy_above_hull_meV_per_atom": 0, "magnetic_order": "none"}, "notes_on_the_results": {"notes": ["Two bands meet at the conduction bottom, to within 5 meV.", "Two bands meet at the valence top, to within 5 meV.", "The remaining notes are on the crystal's structure and ground state.", "An estimate puts this formula's other structure higher. It rests on a stored DFT result in ABINIT's r²SCAN, shifted by a fit to the scale of our DFT code's r²SCAN+rVV10. Only the shift depends on a structure that a learned potential relaxed."]}, "run_times": {"this_property": ["Our DFT code, r²SCAN+rVV10 single point with band energies, 6 runs (28 atoms, 3×3×3 k-mesh): from 24 s (bands at 8 k-points) to 4.5 min (bands at 320 k-points) on 16 vCPUs, summing to 12 min.", "BoltzTraP2, band interpolation and Boltzmann transport (28 atoms, 9 bands, 111 irreducible k-points): 3 s on 4 vCPUs (AMD EPYC).", "Together these used 3.1 vCPU-hours."]}}